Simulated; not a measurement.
{"material": "Cmc2₁ Si₂N₂O(100) on R3m MoS₂(0001)", "family": "junctions of semiconductors and insulators", "design": {"substrate": "MoS2 R3m", "film": "Si2N2O", "fit": 1}, "method": "One abrupt interface between two stoichiometric slabs in vacuum, at 0 K, with the film strained to the substrate. Indices are on the axes of each space group's standard setting. Each crystal was relaxed beforehand in r²SCAN+rVV10 in VASP. The learned potential PET-MAD ranked its faces and endings, and with D3 chose the arrangement, and but for magnetic metals and some other magnets set the film's thinning and inner displacements and each slab's far face, which DFT holds as they are. r²SCAN+rVV10 in our DFT code (PAW, 480 eV, dipole correction) relaxed up to 6 Å on each side of the interface, and the same atoms of each slab alone, for up to three pairs of endings. The values are those of the pair with the highest work of separation less the cost of its two cuts, which is the potential's less what the bare slabs gain in DFT. That pair's bare film is then compared, by its shape, with a table, made once beforehand, of the substrates that this library's calculations relaxed for the same cut of its face. Here the most like of them lies clearly above the lowest in a cell that tiles this one, of those with no more paired anions. So the film is also started from that lowest slab, strained to fit, and relaxed and run in the same way as the search's. It ends 0.43 J/m² lower, so the work of separation, the film's bare levels and the dipole are that film's. The field that carries the film's band edges to the interface in the joined cell is still fitted with the search's own film. Band edges are those of the unstrained bulk crystals in HSE06, plus any spin–orbit shift, lined up by the atoms' potentials in each slab's middle, and followed to the interface along any field there. The spin–orbit shifts of MoS₂ are from r²SCAN in VASP.", "check_against_measurements": {"summary": "The valence offsets were compared with published measurements on 103 pairs, whatever face was measured, and the conduction offsets on 40, many of them derived from measured gaps. They were 0.91 and 0.93 eV off (root mean square). Half of the valence offsets were within 0.38 eV, but 19 missed by over 1 eV, and the worst by 3.9 eV. Sorted afterwards, those with a face that is said to be made neutral by a partly filled plane, or with a warning of a field, did no better than predicting no change, and those with a gap of over 6 eV were about 1.2 eV off. The work and the dipole are unchecked. About a fifth of the library was added after this comparison: most of its magnets, ordered alloys and semimetals, every crystal of over 24 atoms, and those with Pr, Nd or a noble gas.", "properties": {"valence offset": {"bar": "missed, with a mean error in a change of 0.92 eV, against a bar of 0.35 and 1.76 for predicting no change", "least_change_taken_as_resolved": "0.95 eV"}, "conduction offset": {"bar": "missed, with a mean error in a change of 0.70 eV, against a bar of 0.35 and 1.42 for predicting no change", "least_change_taken_as_resolved": "0.95 eV"}}}, "known_limit": "Our DFT code often warns that a k-mesh, which is shifted off Γ, lacks the crystal's symmetry. For 107 bulk crystals with that warning, the HSE06 gaps were within 0.1 eV of VASP's. Its effect on the slabs is untested.", "warnings": ["Nothing tests how far the two crystals would react in time, or whether this interface could be grown. Other faces, endings or oxygen contents can give very different values."], "caution": "Some of these results are doubtful; see the notes after them.", "substrate": {"formula": "MoS2", "space_group": "R3m", "lattice_lengths_A": [3.178, 3.178, 18.608], "face": "(0001)", "cells_in_the_ending": 1, "outer_planes_before_relaxing": "S, Mo at 1.6 Å", "on_the_relaxed_bare_face": "each element's outermost atom lies at a depth of 0.0 Å for S and 1.6 Å for Mo", "hse06_gap_eV": 1.41, "r2scan_rvv10_gap_without_spin_orbit_coupling_eV": 1.02, "spin_orbit_coupling_included": true, "bare_ionisation_energy_eV": 5.74, "bare_electron_affinity_eV": 4.33}, "film": {"formula": "Si2N2O", "space_group": "Cmc2_1", "lattice_lengths_A": [8.874, 5.489, 4.849], "face": "(100)", "cells_in_the_ending": 1, "outer_planes_before_relaxing": "O, Si₂ at 1.6 Å, N₂ at 1.9 Å, N₂ at 2.5 Å (the cut goes through a plane of O₂, and leaves it partly filled, with O)", "on_the_relaxed_bare_face": "each element's outermost atom lies at a depth of 0.0 Å for O, 1.2 Å for Si and 1.4 Å for N", "note": "The lattice lengths are the unstrained crystal's, and the bare levels the strained film's.", "hse06_gap_eV": 6.65, "r2scan_rvv10_gap_without_spin_orbit_coupling_eV": 5.54, "spin_orbit_coupling_included": false, "bare_ionisation_energy_eV": 8.03, "bare_electron_affinity_eV": 1.38}, "fit": "2 cells of Si₂N₂O(100) on 6 of MoS₂(0001), with [010] along [10-10], in 52.5 Å² and 172 atoms; the film is strained by +0.3% and −1.7% in the plane and +0.3% along its normal", "values": {"valence_offset_eV": null, "conduction_offset_eV": null, "work_of_separation_J_per_m2": null, "shortest_distance_across_A": null, "interface_dipole_eV": null, "alignment": null}, "standard_errors": {}, "definitions": {"valence_offset_eV": "The film's valence edge less the substrate's.", "conduction_offset_eV": "The film's conduction edge less the substrate's.", "work_of_separation_J_per_m2": "The energy to part the interface into two relaxed slabs, with the film still strained.", "shortest_distance_across_A": "The shortest distance between an atom of the substrate and one of the film.", "interface_dipole_eV": "How far joining raises the film's levels against the substrate's, from where a common vacuum level puts them."}, "search": ["MoS₂ ends, before relaxing and in one cell of its face, in S, Mo at 1.6 Å", "Si₂N₂O ends, before relaxing and in one cell of its face, in O, Si₂ at 1.6 Å, N₂ at 1.9 Å, N₂ at 2.5 Å (the cut goes through a plane of O₂, and leaves it partly filled, with O)"], "other_endings": [], "bonding": null, "structure": {"cell_A": [[0.0, 5.504, 0.0], [-9.533, 0.0, 0.0], [0.0, 0.0, 60.48]], "symbols": "S Mo S S Mo S S Mo S S Mo S S Mo S S Mo S S Mo S S Mo S S Mo S S Mo S S Mo S S Mo S S Mo S S Mo S S Mo S S Mo S S Mo S S Mo S S Mo S S Mo S S Mo S S Mo S S Mo S S Mo S O Si Si N N N N Si Si O O Si Si N N N N Si Si O O Si Si N N N N Si Si O O Si Si N N N N Si Si O O Si Si N N N N Si Si O O Si Si N N N N Si Si O O Si Si N N N N Si Si O O Si Si N N N N Si Si O O Si Si N N N N Si Si O O Si Si N N N N Si Si O", "substrate_atoms": 72, "positions_from_the_learned_potential_A": [[-4.77, 0.93, 7.11], [-4.77, 2.76, 8.67], [-4.77, 0.93, 10.22], [-6.36, 0.0, 13.26], [-6.36, 1.83, 14.81], [-6.36, 0.0, 16.37], [-6.36, 1.83, 19.46], [-4.77, 0.92, 21.01], [-6.36, 1.83, 22.57], [-4.75, 0.9, 25.58], [-4.75, 2.74, 27.11], [-4.74, 0.91, 28.7], [-6.36, 3.68, 7.11], [-6.36, 0.01, 8.67], [-6.36, 3.68, 10.22], [-7.94, 2.75, 13.26], [-7.94, 4.59, 14.81], [-7.94, 2.75, 16.37], [-7.94, 4.59, 19.46], [-6.36, 3.67, 21.01], [-7.94, 4.59, 22.57], [-6.34, 3.66, 25.57], [-6.34, 5.49, 27.14], [-6.33, 3.64, 28.66], [-1.59, 0.93, 7.11], [-1.59, 2.76, 8.67], [-1.59, 0.93, 10.22], [-3.18, 0.0, 13.26], [-3.18, 1.83, 14.81], [-3.18, 0.0, 16.37], [-3.18, 1.83, 19.46], [-1.59, 0.92, 21.01], [-3.18, 1.83, 22.57], [-1.57, 0.91, 25.58], [-1.57, 2.75, 27.13], [-1.57, 0.93, 28.68], [-3.18, 3.68, 7.11], [-3.18, 0.01, 8.67], [-3.18, 3.68, 10.22], [-4.77, 2.75, 13.26], [-4.77, 4.59, 14.81], [-4.77, 2.75, 16.37], [-4.77, 4.59, 19.46], [-3.18, 3.67, 21.01], [-4.77, 4.59, 22.57], [-3.16, 3.67, 25.57], [-3.16, 5.5, 27.14], [-3.17, 3.66, 28.67], [-7.95, 0.93, 7.11], [-7.95, 2.76, 8.67], [-7.95, 0.93, 10.22], [-0.0, 0.0, 13.26], [-0.0, 1.83, 14.81], [-9.53, 0.0, 16.37], [-0.0, 1.83, 19.46], [-7.94, 0.92, 21.01], [-9.53, 1.83, 22.57], [-7.93, 0.91, 25.58], [-7.92, 2.74, 27.12], [-7.93, 0.92, 28.7], [-0.0, 3.68, 7.11], [-0.0, 0.01, 8.67], [-0.0, 3.68, 10.22], [-1.59, 2.75, 13.26], [-1.59, 4.59, 14.81], [-1.59, 2.75, 16.37], [-1.59, 4.59, 19.46], [-0.0, 3.67, 21.01], [-1.59, 4.59, 22.57], [-9.51, 3.68, 25.58], [-9.51, 0.0, 27.14], [-9.51, 3.67, 28.69], [-4.3, 4.52, 53.37], [-8.74, 4.24, 51.91], [-6.27, 2.61, 51.36], [-7.07, 4.05, 51.35], [-4.64, 2.65, 51.33], [-4.63, 5.37, 50.69], [-7.05, 1.26, 50.79], [-6.29, 5.26, 50.4], [-8.72, 1.39, 50.39], [-4.17, 1.8, 48.83], [-6.61, 4.95, 48.83], [-8.69, 1.45, 47.27], [-6.31, 5.27, 47.27], [-7.03, 1.29, 46.91], [-4.65, 5.43, 46.91], [-4.65, 2.68, 46.31], [-7.03, 4.04, 46.31], [-6.31, 2.52, 45.95], [-8.69, 4.2, 45.95], [-4.19, 4.54, 44.38], [-6.57, 2.18, 44.39], [-8.69, 4.2, 42.82], [-6.31, 2.52, 42.82], [-7.03, 4.04, 42.46], [-4.65, 2.68, 42.46], [-4.65, 5.43, 41.86], [-7.03, 1.29, 41.86], [-6.31, 5.27, 41.5], [-8.69, 1.45, 41.5], [-4.19, 1.79, 39.93], [-6.57, 4.93, 39.93], [-8.69, 1.45, 38.37], [-6.31, 5.27, 38.37], [-7.03, 1.29, 38.0], [-4.65, 5.43, 38.01], [-4.65, 2.68, 37.41], [-7.03, 4.04, 37.41], [-6.31, 2.52, 37.05], [-8.69, 4.2, 37.05], [-4.24, 4.53, 35.48], [-6.54, 2.17, 35.47], [-8.66, 4.24, 33.93], [-6.31, 2.61, 33.94], [-6.99, 4.13, 33.64], [-4.65, 2.74, 33.5], [-4.66, 5.45, 32.96], [-7.0, 1.36, 32.98], [-6.34, 5.26, 32.45], [-8.64, 1.39, 32.94], [-6.68, 4.96, 31.0], [-9.07, 4.52, 53.37], [-3.98, 4.24, 51.91], [-1.51, 2.61, 51.36], [-2.3, 4.05, 51.35], [-9.41, 2.65, 51.33], [-9.4, 5.37, 50.69], [-2.28, 1.26, 50.79], [-1.52, 5.26, 50.4], [-3.95, 1.39, 50.39], [-8.94, 1.8, 48.83], [-1.85, 4.95, 48.83], [-3.93, 1.45, 47.27], [-1.55, 5.27, 47.27], [-2.27, 1.29, 46.91], [-9.42, 5.43, 46.91], [-9.42, 2.68, 46.31], [-2.27, 4.04, 46.31], [-1.55, 2.52, 45.95], [-3.93, 4.2, 45.95], [-8.95, 4.54, 44.38], [-1.8, 2.18, 44.39], [-3.93, 4.2, 42.82], [-1.55, 2.52, 42.82], [-2.27, 4.04, 42.46], [-9.42, 2.68, 42.46], [-9.42, 5.43, 41.86], [-2.27, 1.29, 41.86], [-1.55, 5.27, 41.5], [-3.93, 1.45, 41.5], [-8.95, 1.79, 39.93], [-1.8, 4.93, 39.93], [-3.93, 1.45, 38.37], [-1.55, 5.27, 38.37], [-2.27, 1.29, 38.0], [-9.42, 5.43, 38.01], [-9.42, 2.68, 37.41], [-2.27, 4.04, 37.41], [-1.55, 2.52, 37.05], [-3.93, 4.2, 37.05], [-9.0, 4.53, 35.48], [-1.78, 2.17, 35.47], [-3.89, 4.24, 33.93], [-1.55, 2.6, 33.93], [-2.23, 4.13, 33.65], [-9.42, 2.74, 33.49], [-9.42, 5.45, 32.96], [-2.23, 1.35, 32.95], [-1.57, 5.24, 32.44], [-3.87, 1.39, 32.93], [-1.86, 4.84, 30.99]], "relaxed_positions_A": [[-4.77, 0.93, 7.11], [-4.77, 2.76, 8.67], [-4.77, 0.93, 10.22], [-6.36, 0.0, 13.26], [-6.36, 1.83, 14.81], [-6.36, 0.0, 16.37], [-6.36, 1.83, 19.46], [-4.77, 0.92, 21.01], [-6.36, 1.83, 22.57], [-4.76, 0.89, 25.62], [-4.75, 2.74, 27.15], [-4.75, 0.92, 28.74], [-6.36, 3.68, 7.11], [-6.36, 0.01, 8.67], [-6.36, 3.68, 10.22], [-7.94, 2.75, 13.26], [-7.94, 4.59, 14.81], [-7.94, 2.75, 16.37], [-7.94, 4.59, 19.46], [-6.36, 3.67, 21.01], [-7.94, 4.59, 22.57], [-6.35, 3.67, 25.61], [-6.35, 5.49, 27.19], [-6.33, 3.63, 28.7], [-1.59, 0.93, 7.11], [-1.59, 2.76, 8.67], [-1.59, 0.93, 10.22], [-3.18, 0.0, 13.26], [-3.18, 1.83, 14.81], [-3.18, 0.0, 16.37], [-3.18, 1.83, 19.46], [-1.59, 0.92, 21.01], [-3.18, 1.83, 22.57], [-1.58, 0.91, 25.62], [-1.58, 2.75, 27.16], [-1.58, 0.94, 28.72], [-3.18, 3.68, 7.11], [-3.18, 0.01, 8.67], [-3.18, 3.68, 10.22], [-4.77, 2.75, 13.26], [-4.77, 4.59, 14.81], [-4.77, 2.75, 16.37], [-4.77, 4.59, 19.46], [-3.18, 3.67, 21.01], [-4.77, 4.59, 22.57], [-3.16, 3.67, 25.61], [-3.17, 5.5, 27.18], [-3.18, 3.65, 28.71], [-7.95, 0.93, 7.11], [-7.95, 2.76, 8.67], [-7.95, 0.93, 10.22], [0.0, 0.0, 13.26], [0.0, 1.83, 14.81], [-9.53, 0.0, 16.37], [0.0, 1.83, 19.46], [-7.94, 0.92, 21.01], [-9.53, 1.83, 22.57], [-7.93, 0.9, 25.62], [-7.93, 2.74, 27.16], [-7.94, 0.92, 28.73], [-0.0, 3.68, 7.11], [-0.0, 0.01, 8.67], [-0.0, 3.68, 10.22], [-1.59, 2.75, 13.26], [-1.59, 4.59, 14.81], [-1.59, 2.75, 16.37], [-1.59, 4.59, 19.46], [0.0, 3.67, 21.01], [-1.59, 4.59, 22.57], [-9.52, 3.67, 25.62], [-9.52, -0.0, 27.18], [-9.52, 3.66, 28.73], [-4.29, 4.51, 53.39], [-8.73, 4.23, 51.93], [-6.26, 2.6, 51.38], [-7.05, 4.04, 51.37], [-4.63, 2.64, 51.35], [-4.62, 5.36, 50.71], [-7.04, 1.25, 50.82], [-6.28, 5.24, 50.42], [-8.7, 1.38, 50.41], [-4.16, 1.78, 48.85], [-6.6, 4.94, 48.86], [-8.68, 1.43, 47.29], [-6.3, 5.26, 47.29], [-7.02, 1.28, 46.93], [-4.64, 5.42, 46.93], [-4.64, 2.66, 46.33], [-7.02, 4.03, 46.34], [-6.3, 2.51, 45.97], [-8.68, 4.19, 45.97], [-4.17, 4.53, 44.41], [-6.56, 2.16, 44.41], [-8.68, 4.19, 42.84], [-6.3, 2.51, 42.84], [-7.02, 4.03, 42.48], [-4.64, 2.66, 42.48], [-4.64, 5.42, 41.88], [-7.02, 1.28, 41.89], [-6.3, 5.26, 41.52], [-8.68, 1.43, 41.52], [-4.17, 1.78, 39.95], [-6.56, 4.92, 39.96], [-8.68, 1.43, 38.39], [-6.3, 5.26, 38.39], [-7.02, 1.28, 38.03], [-4.64, 5.42, 38.03], [-4.64, 2.66, 37.43], [-7.02, 4.03, 37.43], [-6.3, 2.51, 37.07], [-8.68, 4.19, 37.07], [-4.24, 4.53, 35.51], [-6.53, 2.16, 35.5], [-8.66, 4.25, 33.95], [-6.3, 2.61, 33.96], [-6.99, 4.15, 33.71], [-4.64, 2.74, 33.52], [-4.66, 5.47, 33.0], [-7.0, 1.37, 33.01], [-6.34, 5.27, 32.49], [-8.63, 1.41, 32.91], [-6.75, 4.93, 31.07], [-9.06, 4.51, 53.39], [-3.96, 4.23, 51.93], [-1.49, 2.6, 51.38], [-2.29, 4.04, 51.37], [-9.39, 2.64, 51.35], [-9.38, 5.36, 50.71], [-2.27, 1.25, 50.82], [-1.51, 5.24, 50.42], [-3.94, 1.38, 50.41], [-8.93, 1.78, 48.85], [-1.83, 4.94, 48.86], [-3.91, 1.43, 47.29], [-1.53, 5.26, 47.29], [-2.25, 1.28, 46.93], [-9.4, 5.42, 46.93], [-9.4, 2.66, 46.33], [-2.25, 4.03, 46.34], [-1.53, 2.51, 45.97], [-3.91, 4.19, 45.97], [-8.94, 4.53, 44.41], [-1.79, 2.16, 44.41], [-3.91, 4.19, 42.84], [-1.53, 2.51, 42.84], [-2.25, 4.03, 42.48], [-9.4, 2.66, 42.48], [-9.4, 5.42, 41.88], [-2.25, 1.28, 41.89], [-1.53, 5.26, 41.52], [-3.91, 1.43, 41.52], [-8.94, 1.78, 39.95], [-1.79, 4.92, 39.96], [-3.91, 1.43, 38.39], [-1.53, 5.26, 38.39], [-2.25, 1.28, 38.03], [-9.4, 5.42, 38.03], [-9.4, 2.66, 37.43], [-2.25, 4.03, 37.43], [-1.53, 2.51, 37.07], [-3.91, 4.19, 37.07], [-9.0, 4.52, 35.51], [-1.76, 2.15, 35.5], [-3.89, 4.25, 33.95], [-1.55, 2.6, 33.95], [-2.23, 4.14, 33.7], [-9.41, 2.75, 33.52], [-9.43, 5.48, 33.02], [-2.23, 1.35, 32.97], [-1.56, 5.25, 32.48], [-3.87, 1.41, 32.87], [-1.86, 4.81, 31.05]], "largest_force_eV_per_A": 0.056}, "notes_on_the_results": {"warnings": ["Alone, the slab of Si₂N₂O has states deep in its gap, as a face that isn't fully reconstructed does. Its bare levels, the dipole and the work may therefore be far from a real surface's, and so may the line-up where the crystals hardly bond.", "Alone, the slab of Si₂N₂O has rearranged, moving an atom of O by 1.6 Å. Its bare levels are that slab's, and the work is measured against it.", "The joined cell is the search's own, and wasn't started again from the lower bare film, so it may not be the lowest. A lower one would have a higher work, and could have another line-up and dipole.", "The comparison with measurements had each search's own bare slabs and joined cell, so it doesn't test a work that is found this way."], "why_null": "Values of valence_offset_eV, conduction_offset_eV, work_of_separation_J_per_m2, interface_dipole_eV, alignment, shortest_distance_across_A and bonding that aren't known to be sound are left out."}, "run_times": ["structure search with the learned potential PET-MAD and D3 (172 atoms): 338 s on 16 vCPUs (Intel Xeon).", "r²SCAN+rVV10 potentials and edges of a bulk crystal in our DFT code, 2 runs (3 to 10 atoms): 9 to 12 s each on 16 vCPUs (AMD EPYC).", "HSE06 band edges of a bulk crystal in our DFT code, 2 runs (3 to 10 atoms): 7 to 17 s each on 16 vCPUs (AMD EPYC).", "r²SCAN+rVV10 relaxation of a slab in our DFT code, 3 runs (72 to 172 atoms): 26 to 657 s each on 16 vCPUs (AMD EPYC).", "r²SCAN+rVV10 single point of a slab in our DFT code, 3 runs (72 to 172 atoms): 24 to 121 s each on 16 vCPUs (AMD EPYC).", "r²SCAN+rVV10 relaxation of the film that starts from the table's slab in our DFT code (100 atoms): 75 s on 16 vCPUs (Intel Xeon).", "r²SCAN+rVV10 single point of the film that starts from the table's slab in our DFT code (100 atoms): 22 s on 16 vCPUs (Intel Xeon).", "HSE06 band edges of MoS₂, at listed points and over the zone, in our DFT code (3 atoms): 16 s on 16 vCPUs (AMD EPYC).", "HSE06 band edges of Si₂N₂O, at listed points and over the zone, in our DFT code (10 atoms): 11 s on 16 vCPUs (AMD EPYC)."]}